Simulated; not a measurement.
{"title": "A surface atom takes a neighbour's end group (the surface: Si(111), with one Cl on each top Si atom; the site: 1; the atom's end groups: Cl₃; the atom's bonds to the solid: 1; the earlier steps: 2 × Cl₂; the group that moves: Cl)", "sort": "a surface atom takes a neighbour's end group", "series": [{"series": "A surface atom takes a neighbour's end group (the atom's end groups: Cl₃; the atom's bonds to the solid: 1; the earlier steps: 2 × Cl₂; the group that moves: Cl)", "what_changes": "the surface and its site", "here": "Si(111), with one Cl on each top Si atom; site 1; (*Si)SiCl₃"}, {"series": "A surface atom takes a neighbour's end group (the surface: Si(111), with one X on each top Si atom; the site: 1; the atom's end groups: X₃; the atom's bonds to the solid: 1; the earlier steps: 2 × X₂; the group that moves: X)", "what_changes": "the halogen X", "here": "Cl"}], "method": "The structures were to be converged with r²SCAN+rVV10 on a slab, in the DFT code, after any search for them with a learned potential.", "no_result": "The step wasn't searched, since the product of the earlier step (*Si)₂SiCl₂ + Cl₂(g) → (*Si)SiCl₃ + *SiCl rearranged as it relaxed. ", "run_times": ["search for the lowest product with the learned potential PET-MAD and D3(BJ), 3 runs (74 to 76 atoms): 94 to 251 s each on 16 vCPUs (AMD EPYC, Intel Xeon).", "r²SCAN+rVV10 relaxation, with the learned potential PET-MAD choosing the steps, 4 runs (72 to 76 atoms): 22 to 36 s each on 16 vCPUs (AMD EPYC).", "r²SCAN+rVV10 single point, with a search for lower electronic states, 4 runs (72 to 76 atoms): 39 to 45 s each on 16 vCPUs (AMD EPYC).", "r²SCAN+rVV10 relaxation of a molecule in the DFT code, with the learned potential PET-MAD choosing the steps (2 atoms): 10 s on 8 vCPUs (AMD EPYC).", "r²SCAN+rVV10 single point of a molecule in the DFT code, with a search for lower electronic states (2 atoms): 13 s on 8 vCPUs (AMD EPYC)."]}